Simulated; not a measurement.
{"material": "R-3m RbYS₂(11-20) on F-43m SiGe(110)", "family": "junctions of semiconductors and insulators", "design": {"substrate": "SiGe", "film": "RbYS2", "fit": 1}, "method": "One abrupt interface between two stoichiometric slabs in vacuum, at 0 K, with the film strained to the substrate. Indices are on the axes of each space group's standard setting. Each crystal was relaxed beforehand in r²SCAN+rVV10 in VASP. The learned potential PET-MAD ranked its faces and endings, and with D3 chose the arrangement, and but for magnetic metals and some other magnets set the film's thinning and inner displacements and each slab's far face, which DFT holds as they are. r²SCAN+rVV10 in our DFT code (PAW, 480 eV, dipole correction) relaxed up to 6 Å on each side of the interface, and the same atoms of each slab alone, for up to three pairs of endings. The values are those of the pair with the highest work of separation less the cost of its two cuts, which is the potential's less what the bare slabs gain in DFT. Band edges are those of the unstrained bulk crystals in HSE06, plus any spin–orbit shift from r²SCAN in VASP, lined up by the atoms' potentials in each slab's middle, and followed to the interface along any field there.", "check_against_measurements": {"summary": "The valence offsets were compared with published measurements on 103 pairs, whatever face was measured, and the conduction offsets on 40, many of them derived from measured gaps. They were 0.91 and 0.93 eV off (root mean square). Half of the valence offsets were within 0.38 eV, but 19 missed by over 1 eV, and the worst by 3.9 eV. Sorted afterwards, those with a face that is said to be made neutral by a partly filled plane, or with a warning of a field, did no better than predicting no change, and those with a gap of over 6 eV were about 1.2 eV off. The work and the dipole are unchecked. About a fifth of the library was added after this comparison: most of its magnets, ordered alloys and semimetals, every crystal of over 24 atoms, and those with Pr, Nd or a noble gas.", "properties": {"valence offset": {"bar": "missed, with a mean error in a change of 0.92 eV, against a bar of 0.35 and 1.76 for predicting no change", "least_change_taken_as_resolved": "0.95 eV"}, "conduction offset": {"bar": "missed, with a mean error in a change of 0.70 eV, against a bar of 0.35 and 1.42 for predicting no change", "least_change_taken_as_resolved": "0.95 eV"}}}, "known_limit": "Our DFT code often warns that a k-mesh, which is shifted off Γ, lacks the crystal's symmetry. For 107 bulk crystals with that warning, the HSE06 gaps were within 0.1 eV of VASP's. Its effect on the slabs is untested.", "warnings": ["Nothing tests how far the two crystals would react in time, or whether this interface could be grown. Other faces, endings or oxygen contents can give very different values."], "caution": "Some of these results are doubtful; see the notes after them.", "substrate": {"formula": "SiGe", "space_group": "F-43m", "lattice_lengths_A": [5.53, 5.53, 5.53], "face": "(110)", "cells_in_the_ending": 1, "outer_planes_before_relaxing": "SiGe, SiGe at 2.0 Å", "on_the_relaxed_bare_face": "each element's outermost atom lies at a depth of 0.0 Å for Ge and 0.8 Å for Si", "hse06_gap_eV": 1.01, "r2scan_rvv10_gap_without_spin_orbit_coupling_eV": 0.72, "spin_orbit_coupling_included": true, "bare_ionisation_energy_eV": 5.16, "bare_electron_affinity_eV": 4.15}, "film": {"formula": "RbYS2", "space_group": "R-3m", "lattice_lengths_A": [4.047, 4.047, 22.85], "face": "(11-20)", "cells_in_the_ending": 1, "outer_planes_before_relaxing": "RbYS₂, RbYS₂ at 2.0 Å", "on_the_relaxed_bare_face": "each element's outermost atom lies at a depth of 0.0 Å for Rb, 0.3 Å for S and 0.7 Å for Y", "note": "The lattice lengths are the unstrained crystal's, and the bare levels the strained film's.", "hse06_gap_eV": 3.22, "r2scan_rvv10_gap_without_spin_orbit_coupling_eV": 2.65, "spin_orbit_coupling_included": true, "bare_ionisation_energy_eV": 5.27, "bare_electron_affinity_eV": 2.05}, "fit": "2 cells of RbYS₂(11-20) on 5 of SiGe(110), with [1-100] along [1-1-2], in 108.1 Å² and 202 atoms; the film is strained by +4.8% and −3.4% in the plane and −0.2% along its normal", "values": {"valence_offset_eV": -2.25, "conduction_offset_eV": -0.03, "work_of_separation_J_per_m2": 1.04, "shortest_distance_across_A": 2.2, "interface_dipole_eV": -2.14, "alignment": "between types I and II, as the two conduction edges are nearly level"}, "standard_errors": {}, "definitions": {"valence_offset_eV": "The film's valence edge less the substrate's.", "conduction_offset_eV": "The film's conduction edge less the substrate's.", "work_of_separation_J_per_m2": "The energy to part the interface into two relaxed slabs, with the film still strained.", "shortest_distance_across_A": "The shortest distance between an atom of the substrate and one of the film.", "interface_dipole_eV": "How far joining raises the film's levels against the substrate's, from where a common vacuum level puts them."}, "search": ["the learned potential PET-MAD, with D3's dispersion, relaxed 32 placings, and has a work of separation of 1.07 J/m² for this one", "SiGe ends, before relaxing and in one cell of its face, in SiGe, SiGe at 2.0 Å", "RbYS₂ ends, before relaxing and in one cell of its face, in RbYS₂, RbYS₂ at 2.0 Å", "the far face of SiGe, away from the interface, is capped with hydrogen, which the count of atoms includes"], "other_endings": [], "bonding": "shortest distance across 2.20 Å (S–Si, the film's atom first); contacts within 1.17 times their covalent radii and 0.7 Å of both atoms' shortest: S–Si 1.8 per nm² at 2.20–2.24 Å, S–Ge 1.8 per nm² at 2.45–2.50 Å, Y–Ge 1.8 per nm² at 2.73–2.97 Å, Y–Si 1.8 per nm² at 2.91–3.04 Å, Rb–Si 1.8 per nm² at 3.17–3.27 Å, Rb–Ge 2.8 per nm² at 3.61–3.81 Å", "structure": {"cell_A": [[3.911, 5.53, 0.0], [-11.732, 11.061, 0.0], [0.0, 0.0, 56.0]], "symbols": "Ge Si Ge Si Ge Si Ge Si Ge Si Ge Si Ge Si Ge Si Ge Si Ge Si Ge Si Ge Si H H Ge Si Ge Si Ge Si Ge Si Ge Si Ge Si Ge Si Ge Si Ge Si Ge Si Ge Si Ge Si H H Ge Si Ge Si Ge Si Ge Si Ge Si Ge Si Ge Si Ge Si Ge Si Ge Si Ge Si Ge Si H H Ge Si Ge Si Ge Si Ge Si Ge Si Ge Si Ge Si Ge Si Ge Si Ge Si Ge Si Ge Si H H Ge Si Ge Si Ge Si Ge Si Ge Si Ge Si Ge Si Ge Si Ge Si Ge Si Ge Si Ge Si H H Rb Y S S Rb Y S S Rb Y S S Rb Y S S Rb Y S S Rb Y S S Rb Y S S Rb Y S S Rb Y S S Rb Y S S Rb Y S S Rb Y S S Rb Y S S Rb Y S S Rb Y S S Rb Y S S Rb Y S S Rb Y S S", "substrate_atoms": 130, "positions_from_the_learned_potential_A": [[-5.86, 13.81, 8.59], [-3.9, 12.46, 8.57], [-7.81, 11.06, 10.51], [-9.77, 9.68, 10.51], [-5.86, 13.83, 12.46], [-7.82, 12.44, 12.46], [-7.82, 11.06, 14.42], [-9.78, 9.68, 14.42], [-5.87, 13.83, 16.37], [-7.82, 12.44, 16.37], [3.91, 5.53, 18.33], [-9.78, 9.68, 18.33], [-5.87, 13.83, 20.28], [-7.82, 12.44, 20.28], [-7.82, 11.06, 22.24], [-9.78, 9.68, 22.24], [-5.87, 13.83, 24.19], [-7.82, 12.44, 24.19], [-7.87, 11.04, 26.19], [-9.79, 9.6, 26.18], [-5.94, 13.7, 28.12], [-7.89, 12.31, 28.25], [-8.03, 10.68, 30.15], [-6.12, 14.91, 30.13], [-5.86, 14.7, 7.34], [-3.9, 11.58, 7.37], [-1.95, 8.28, 8.59], [0.01, 6.93, 8.57], [-3.9, 5.53, 10.51], [-1.95, 9.68, 10.51], [-1.95, 8.3, 12.46], [-3.91, 6.91, 12.46], [-3.91, 5.53, 14.42], [-1.96, 9.68, 14.42], [-1.96, 8.3, 16.37], [-3.91, 6.91, 16.37], [-3.91, 11.06, 18.33], [-1.96, 9.68, 18.33], [-1.96, 8.3, 20.28], [-3.91, 6.91, 20.28], [-3.91, 5.53, 22.24], [-1.96, 9.68, 22.24], [-1.96, 8.3, 24.19], [-3.91, 6.91, 24.19], [-3.93, 5.57, 26.15], [-1.96, 9.69, 26.15], [-1.95, 8.27, 28.07], [-3.94, 6.94, 28.11], [-3.82, 5.64, 30.11], [-1.74, 9.62, 30.03], [-1.95, 9.17, 7.34], [0.01, 6.05, 7.37], [-5.86, 8.28, 8.59], [-3.9, 6.93, 8.57], [-3.9, 11.06, 10.51], [-5.86, 9.68, 10.51], [-5.86, 8.3, 12.46], [-3.91, 12.44, 12.46], [-3.91, 11.06, 14.42], [-5.87, 9.68, 14.42], [-5.87, 8.3, 16.37], [-3.91, 12.44, 16.37], [-7.82, 11.06, 18.33], [-5.87, 9.68, 18.33], [-5.87, 8.3, 20.28], [-3.91, 12.44, 20.28], [-3.91, 11.06, 22.24], [-5.87, 9.68, 22.24], [-5.87, 8.3, 24.19], [-3.91, 12.44, 24.19], [-3.89, 11.1, 26.2], [-5.87, 9.72, 26.16], [-5.84, 8.43, 28.18], [-3.85, 12.5, 28.19], [-3.71, 10.99, 30.08], [-5.76, 9.56, 30.34], [-5.86, 9.17, 7.34], [-3.9, 6.05, 7.37], [-9.77, 13.81, 8.59], [-7.81, 12.46, 8.57], [-11.72, 11.06, 10.51], [1.96, 4.15, 10.51], [-9.77, 13.83, 12.46], [0.0, 1.38, 12.46], [0.0, 0.0, 14.42], [1.96, 4.15, 14.42], [1.96, 2.77, 16.37], [-0.0, 1.38, 16.37], [-0.0, 5.53, 18.33], [1.96, 4.15, 18.33], [1.96, 2.77, 20.28], [-0.0, 1.38, 20.28], [0.0, 0.0, 22.24], [1.96, 4.15, 22.24], [1.96, 2.77, 24.19], [-0.0, 1.38, 24.19], [-7.81, 16.55, 26.11], [1.97, 4.11, 26.19], [-9.79, 13.79, 28.18], [-0.01, 1.39, 28.01], [-0.0, 0.15, 29.97], [1.91, 4.33, 30.0], [1.96, 3.64, 7.34], [-7.81, 11.58, 7.37], [-1.95, 2.75, 8.59], [0.01, 1.4, 8.57], [0.01, 5.53, 10.51], [-1.95, 4.15, 10.51], [-1.95, 2.77, 12.46], [0.0, 6.91, 12.46], [-0.0, 5.53, 14.42], [-1.96, 4.15, 14.42], [-1.96, 2.77, 16.37], [-0.0, 6.91, 16.37], [-3.91, 5.53, 18.33], [-1.96, 4.15, 18.33], [-1.96, 2.77, 20.28], [-0.0, 6.91, 20.28], [-0.0, 5.53, 22.24], [-1.96, 4.15, 22.24], [-1.96, 2.77, 24.19], [-0.0, 6.91, 24.19], [0.03, 5.52, 26.13], [-1.96, 4.19, 26.11], [-1.96, 2.75, 28.0], [-0.03, 6.88, 28.09], [0.04, 5.8, 30.22], [-1.82, 4.69, 29.37], [-1.95, 3.64, 7.34], [0.01, 0.52, 7.37], [-2.04, 3.41, 48.66], [-3.99, 7.55, 48.01], [-6.42, 6.69, 48.4], [-1.56, 8.42, 48.39], [-0.08, 6.17, 46.47], [-2.03, 10.32, 46.47], [-4.62, 9.43, 46.31], [-3.36, 5.68, 46.31], [-2.03, 3.41, 44.33], [-3.99, 7.55, 44.26], [-6.53, 6.58, 44.34], [-1.45, 8.53, 44.34], [-0.08, 6.17, 42.31], [-2.04, 10.32, 42.31], [-4.6, 9.35, 42.31], [-3.38, 5.75, 42.31], [-2.03, 3.41, 40.29], [-3.99, 7.55, 40.29], [-6.55, 6.59, 40.29], [-1.43, 8.52, 40.29], [-0.08, 6.17, 38.27], [-2.04, 10.32, 38.27], [-4.6, 9.35, 38.27], [-3.38, 5.75, 38.27], [-2.06, 3.41, 36.16], [-4.0, 7.52, 36.24], [-6.56, 6.55, 36.21], [-1.44, 8.49, 36.14], [-0.19, 6.03, 33.8], [-2.12, 10.29, 34.18], [-4.66, 9.36, 34.29], [-3.52, 5.79, 34.1], [-5.93, 12.04, 32.46], [-4.33, 7.63, 32.23], [-6.83, 6.49, 32.11], [-1.75, 8.56, 31.94], [-5.95, 11.7, 48.66], [-7.9, 15.85, 48.01], [1.4, 3.93, 48.4], [-9.38, 11.18, 48.39], [-7.9, 8.94, 46.47], [-9.85, 13.08, 46.47], [-0.71, 1.13, 46.31], [-7.27, 13.98, 46.31], [-5.94, 11.7, 44.33], [-7.9, 15.85, 44.26], [1.3, 3.81, 44.34], [-9.27, 11.29, 44.34], [-7.9, 8.94, 42.31], [-9.86, 13.08, 42.31], [-0.68, 1.06, 42.31], [-7.29, 14.05, 42.31], [-5.94, 11.7, 40.29], [-7.9, 15.85, 40.29], [1.27, 3.82, 40.29], [-9.25, 11.29, 40.29], [-7.9, 8.94, 38.27], [-9.86, 13.08, 38.27], [-0.68, 1.06, 38.27], [-7.29, 14.05, 38.27], [-5.92, 11.66, 36.35], [-7.89, 15.88, 36.34], [1.29, 3.84, 36.19], [-9.21, 11.28, 36.28], [-7.82, 8.93, 34.17], [-9.69, 13.07, 34.29], [-0.54, 1.08, 34.25], [-7.16, 14.03, 34.5], [-1.94, 2.74, 31.88], [-7.55, 15.77, 32.52], [1.7, 3.65, 32.1], [-8.89, 11.31, 32.34]], "relaxed_positions_A": [[-5.86, 13.81, 8.59], [-3.9, 12.46, 8.57], [-7.81, 11.06, 10.51], [-9.77, 9.68, 10.51], [-5.86, 13.83, 12.46], [-7.82, 12.44, 12.46], [-7.82, 11.06, 14.42], [-9.78, 9.68, 14.42], [-5.87, 13.83, 16.37], [-7.82, 12.44, 16.37], [3.91, 5.53, 18.33], [-9.78, 9.68, 18.33], [-5.87, 13.83, 20.28], [-7.82, 12.44, 20.28], [-7.82, 11.06, 22.24], [-9.78, 9.68, 22.24], [-5.87, 13.83, 24.19], [-7.82, 12.44, 24.19], [-7.86, 11.03, 26.19], [-9.79, 9.61, 26.17], [-5.94, 13.72, 28.11], [-7.87, 12.31, 28.24], [-8.01, 10.68, 30.12], [-6.11, 14.93, 30.12], [-5.86, 14.7, 7.34], [-3.9, 11.58, 7.37], [-1.95, 8.28, 8.59], [0.01, 6.93, 8.57], [-3.9, 5.53, 10.51], [-1.95, 9.68, 10.51], [-1.95, 8.3, 12.46], [-3.91, 6.91, 12.46], [-3.91, 5.53, 14.42], [-1.96, 9.68, 14.42], [-1.96, 8.3, 16.37], [-3.91, 6.91, 16.37], [-3.91, 11.06, 18.33], [-1.96, 9.68, 18.33], [-1.96, 8.3, 20.28], [-3.91, 6.91, 20.28], [-3.91, 5.53, 22.24], [-1.96, 9.68, 22.24], [-1.96, 8.3, 24.19], [-3.91, 6.91, 24.19], [-3.93, 5.56, 26.14], [-1.97, 9.7, 26.14], [-1.96, 8.27, 28.06], [-3.94, 6.94, 28.09], [-3.85, 5.64, 30.11], [-1.78, 9.63, 30.01], [-1.95, 9.17, 7.34], [0.01, 6.05, 7.37], [-5.86, 8.28, 8.59], [-3.9, 6.93, 8.57], [-3.9, 11.06, 10.51], [-5.86, 9.68, 10.51], [-5.86, 8.3, 12.46], [-3.91, 12.44, 12.46], [-3.91, 11.06, 14.42], [-5.87, 9.68, 14.42], [-5.87, 8.3, 16.37], [-3.91, 12.44, 16.37], [-7.82, 11.06, 18.33], [-5.87, 9.68, 18.33], [-5.87, 8.3, 20.28], [-3.91, 12.44, 20.28], [-3.91, 11.06, 22.24], [-5.87, 9.68, 22.24], [-5.87, 8.3, 24.19], [-3.91, 12.44, 24.19], [-3.9, 11.1, 26.19], [-5.86, 9.71, 26.16], [-5.85, 8.43, 28.18], [-3.87, 12.51, 28.17], [-3.75, 10.98, 30.05], [-5.77, 9.55, 30.36], [-5.86, 9.17, 7.34], [-3.9, 6.05, 7.37], [-9.77, 13.81, 8.59], [-7.81, 12.46, 8.57], [-11.72, 11.06, 10.51], [1.96, 4.15, 10.51], [-9.77, 13.83, 12.46], [0.0, 1.38, 12.46], [0.0, 0.0, 14.42], [1.96, 4.15, 14.42], [1.96, 2.77, 16.37], [0.0, 1.38, 16.37], [0.0, 5.53, 18.33], [1.96, 4.15, 18.33], [1.96, 2.77, 20.28], [0.0, 1.38, 20.28], [0.0, 0.0, 22.24], [1.96, 4.15, 22.24], [1.96, 2.77, 24.19], [0.0, 1.38, 24.19], [-7.81, 16.55, 26.1], [1.98, 4.1, 26.19], [-9.77, 13.77, 28.19], [0.01, 1.37, 28.0], [-0.01, 0.16, 29.97], [1.92, 4.3, 29.98], [1.96, 3.64, 7.34], [-7.81, 11.58, 7.37], [-1.95, 2.75, 8.59], [0.01, 1.4, 8.57], [0.01, 5.53, 10.51], [-1.95, 4.15, 10.51], [-1.95, 2.77, 12.46], [0.0, 6.91, 12.46], [0.0, 5.53, 14.42], [-1.96, 4.15, 14.42], [-1.96, 2.77, 16.37], [0.0, 6.91, 16.37], [-3.91, 5.53, 18.33], [-1.96, 4.15, 18.33], [-1.96, 2.77, 20.28], [0.0, 6.91, 20.28], [0.0, 5.53, 22.24], [-1.96, 4.15, 22.24], [-1.96, 2.77, 24.19], [0.0, 6.91, 24.19], [0.04, 5.52, 26.13], [-1.96, 4.21, 26.11], [-1.94, 2.73, 28.03], [-0.02, 6.92, 28.05], [0.04, 5.78, 30.18], [-1.85, 4.69, 29.34], [-1.95, 3.64, 7.34], [0.01, 0.52, 7.37], [-2.04, 3.41, 48.67], [-3.99, 7.56, 48.02], [-6.42, 6.7, 48.4], [-1.56, 8.42, 48.4], [-0.08, 6.18, 46.48], [-2.03, 10.32, 46.48], [-4.62, 9.43, 46.32], [-3.36, 5.69, 46.32], [-2.03, 3.41, 44.33], [-3.99, 7.56, 44.27], [-6.53, 6.58, 44.34], [-1.45, 8.53, 44.34], [-0.08, 6.18, 42.31], [-2.04, 10.32, 42.31], [-4.6, 9.36, 42.31], [-3.38, 5.76, 42.31], [-2.03, 3.41, 40.29], [-3.99, 7.56, 40.29], [-6.55, 6.59, 40.29], [-1.43, 8.53, 40.29], [-0.08, 6.18, 38.27], [-2.04, 10.32, 38.27], [-4.6, 9.36, 38.27], [-3.38, 5.76, 38.27], [-2.05, 3.42, 36.14], [-4.0, 7.53, 36.24], [-6.56, 6.56, 36.22], [-1.44, 8.5, 36.16], [-0.18, 6.07, 33.8], [-2.12, 10.3, 34.19], [-4.66, 9.37, 34.3], [-3.52, 5.8, 34.12], [-5.92, 12.08, 32.44], [-4.33, 7.64, 32.25], [-6.8, 6.47, 32.11], [-1.75, 8.56, 31.93], [-5.95, 11.71, 48.67], [-7.9, 15.86, 48.02], [1.4, 3.93, 48.4], [-9.38, 11.19, 48.4], [-7.9, 8.94, 46.48], [-9.85, 13.09, 46.48], [-0.71, 1.14, 46.32], [-7.27, 13.98, 46.32], [-5.94, 11.71, 44.33], [-7.9, 15.85, 44.27], [1.3, 3.82, 44.34], [-9.27, 11.3, 44.34], [-7.9, 8.94, 42.31], [-9.86, 13.09, 42.31], [-0.68, 1.06, 42.31], [-7.29, 14.06, 42.31], [-5.94, 11.71, 40.29], [-7.9, 15.85, 40.29], [1.27, 3.83, 40.29], [-9.25, 11.29, 40.29], [-7.9, 8.94, 38.27], [-9.86, 13.09, 38.27], [-0.68, 1.06, 38.27], [-7.29, 14.06, 38.27], [-5.93, 11.67, 36.33], [-7.89, 15.88, 36.33], [1.29, 3.85, 36.21], [-9.21, 11.29, 36.3], [-7.83, 8.93, 34.15], [-9.7, 13.07, 34.28], [-0.54, 1.06, 34.26], [-7.17, 14.04, 34.51], [-1.84, 2.73, 31.84], [-7.57, 15.75, 32.5], [1.65, 3.69, 32.12], [-8.88, 11.33, 32.37]], "largest_force_eV_per_A": 0.029}, "notes_on_the_results": {"warnings": ["Alone, the slab of SiGe has states deep in its gap, as a face that isn't fully reconstructed does. Its bare levels, the dipole and the work may therefore be far from a real surface's, and so may the line-up where the crystals hardly bond.", "In the slab of RbYS₂, the elements' potentials have shifted from the bulk's by amounts that differ by 0.50 eV, and their mean places its edges."]}, "run_times": ["structure search with the learned potential PET-MAD and D3 (202 atoms): 411 s on 16 vCPUs (AMD EPYC).", "r²SCAN+rVV10 potentials and edges of a bulk crystal in our DFT code, 2 runs (2 to 4 atoms): 3 to 6 s each on 16 vCPUs (AMD EPYC, Intel Xeon).", "HSE06 band edges of a bulk crystal in our DFT code, 2 runs (2 to 4 atoms): 4 to 7 s each on 16 vCPUs (AMD EPYC).", "r²SCAN+rVV10 relaxation of a slab in our DFT code, 3 runs (72 to 202 atoms): 62 to 1,182 s each on 16 vCPUs (AMD EPYC, Intel Xeon).", "r²SCAN+rVV10 single point of a slab in our DFT code, 3 runs (72 to 202 atoms): 131 to 442 s each on 16 vCPUs (Intel Xeon)."]}